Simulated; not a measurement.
{"property": "nucleation of a metal on a surface: a small cluster, flat against heaped", "metal": "Ru", "atoms": 5, "substrate": "bare TaC(100)", "series": ["Ru clusters on bare TaC(100), by the number of atoms", "Clusters of 5 atoms on bare TaC(100), by the metal", "Clusters of 5 Ru atoms, by the substrate"], "slab": "The slab was cut from the bulk crystal, with 4 atomic layers. The lowest 2 are held at the bulk's places. Its cell has 104 atoms. ", "method": "Plane-wave PAW DFT, with a dipole correction, a 3×3 k-mesh and 0.15 eV of Gaussian smearing, from which the energies are extrapolated to none. r²SCAN+rVV10 (cutoff 450 eV) chose the structures. RPBE (420 eV) and PBEsol (420 eV) relaxed those again wherever they give a value, with no wider search. All are on r²SCAN+rVV10's lattice. In the DFT code each final energy had a search for lower electronic states with collinear spins, which doesn't try every magnetic order. There is no spin–orbit, zero-point or thermal term, and no vibrations were calculated. The free atom is in each method's lowest state, which needn't be the real atom's.", "search": "The learned potentials PET-MAD-S v1.6.0 and PET-OMat-S v1.0.0 (with D3) and a third one relaxed 470 random, grown and altered starts, and any that split or came within 4.3 Å of its periodic image was dropped. r²SCAN+rVV10 at 450 eV on a 2×2 k-mesh shifted off Γ began to relax 23 of their low structures, and went on with 5, of which 2 had the full settings. A potential also chose some of the relaxations' steps, but every structure here ends on DFT's own forces (at most 0.06 eV/Å, or 0.08 in the other relaxed methods).", "definitions": "A cluster is heaped if an atom sits on top of others, or stands over 1.2 Å above one and clearly further from the slab, so an upright one counts. Any other is called flat, and can be tilted, puckered or even three-dimensional. Either may be a saddle. One under which a bond of the slab has parted counts apart, as reacted. Reactions, alloying and defects weren't searched for. But for their difference, the energies are of the lower of flat and heaped, and a positive binding is a gain.", "known_errors": "This method missed our own marks against measurements. In r²SCAN+rVV10, dimers' binding on metals had a median error of 47% (0.09 eV; always guessing the measured median gives 34%), too strong in 6 of 14, with the right sign in 10 of 11 changes over 0.1 eV. Lone atoms' binding, nearly all on metals, had a median error of 26% (0.53 eV; always guessing the measured median gives 15%), too strong in 21 of 26, with the right sign in 48 of 62 changes over 0.1 eV. Whether the flat cluster of six is the lower gave the observed wetting in 50 of 59 pairs, and wrongly said 'wets' in 9 and 'does not wet' in 0, while guessing that metals alone are wetted gets 50. No nitride, silica or passivated face was among these. A search of twice the effort from another seed, on 25 random pairs of this sort, ended over 0.1 eV lower for 8 of 129 structures and as much higher for 1 (by at most 1.2 eV, or 11% of that one's binding against free atoms). It found 6 forms that the first hadn't, and missed 3. With a denser mesh (and a metal one layer thicker) or a wider sheet, the binding per atom of 12 clusters of four against free atoms moved by at most 0.09 eV (2%). Heaped less flat moved by at most 0.11 eV (10% of its mean size), but for one case whose new search missed the lowest heap, by 2.0 eV.", "energies_eV": {"heaped less flat, for the whole cluster (positive if flat is lower)": {"r²SCAN+rVV10": -0.25, "RPBE": -0.3, "PBEsol": -0.01}, "binding per atom, against lone adatoms": {"r²SCAN+rVV10": 0.83, "RPBE": 0.7, "PBEsol": 0.84}, "binding of the last atom, against a lone adatom": {"r²SCAN+rVV10": 1.21, "RPBE": 1.11, "PBEsol": 0.98}, "energy per atom over the bulk metal": {"r²SCAN+rVV10": 1.23, "RPBE": 1.05, "PBEsol": 1.27}, "binding per atom, against free atoms": {"r²SCAN+rVV10": 5.44, "RPBE": 4.92, "PBEsol": 6.5}, "binding against two clusters, of 3 and 2 atoms": {"r²SCAN+rVV10": 1.11, "RPBE": 1.0, "PBEsol": 1.13}}, "agreement_on_the_sign": {"heaped less flat, for the whole cluster (positive if flat is lower)": "too close to tell, as a value is within 0.05 eV of zero", "binding per atom, against lone adatoms": "all 3 methods agree"}, "structures_in_r²SCAN+rVV10": {"surface_cell_ang": [[11.35, 0.0], [0.0, 11.35]], "flat": {"shape": "planar", "raised_atoms": 0, "distances_between_neighbours_ang": [2.47, 2.5, 2.52, 2.6, 2.6], "each_atom's_nearest_in_the_slab_ang": ["C 1.95", "C 1.96", "C 1.94", "C 1.96", "C 1.96"], "heights_over_the_clean_slab's_highest_atom_but_H_ang": [1.78, 1.8, 1.76, 1.81, 1.76], "largest_move_of_a_slab_atom_but_H_ang": 0.16, "bader_charge_e": -0.94, "atoms'_Hirshfeld_moments_muB": [-0.6, 0.7, 0.5, -0.7, 0.2], "moment_of_the_cell_muB": 0.0, "work_function_eV": 4.14, "binding_within_the_cluster_lifted_off_and_frozen_eV": 10.85, "binding_of_that_frozen_cluster_to_the_slab_eV": 16.12, "distance_to_its_periodic_image_ang": 5.4, "atoms_from_its_middle_ang": ["Ru -0.14 2.60 0.00", "Ru -1.56 0.51 0.02", "Ru 0.43 -0.96 -0.02", "Ru 1.91 1.18 0.03", "Ru -0.64 -3.33 -0.02"], "nearest_slab_atoms_ang": ["C 0.65 -1.27 -1.93", "C -0.25 3.10 -1.87", "C 2.39 1.33 -1.87", "C -2.02 0.45 -1.89", "C -1.16 -3.93 -1.82", "Ta 1.12 -3.52 -1.83", "Ta 0.19 0.91 -1.95", "Ta -1.66 -1.76 -1.84", "Ta 2.90 -0.90 -1.91", "Ta 2.00 3.59 -1.90", "Ta -2.52 2.69 -1.90", "Ta -0.70 5.26 -1.88", "Ta -4.22 0.02 -1.93", "Ta 4.59 1.78 -1.93"]}, "heaped": {"shape": "three-dimensional", "raised_atoms": 1, "distances_between_neighbours_ang": [2.47, 2.47, 2.47, 2.47, 2.69, 2.69, 2.69, 2.69], "each_atom's_nearest_in_the_slab_ang": ["C 1.95", "C 1.96", "C 1.96", "C 1.96", "Ta 3.46"], "heights_over_the_clean_slab's_highest_atom_but_H_ang": [1.79, 1.79, 1.79, 1.79, 3.37], "largest_move_of_a_slab_atom_but_H_ang": 0.14, "bader_charge_e": -0.87, "atoms'_Hirshfeld_moments_muB": [0.7, 0.7, 0.7, 0.7, 0.9], "moment_of_the_cell_muB": 2.5, "work_function_eV": 4.07, "binding_within_the_cluster_lifted_off_and_frozen_eV": 13.0, "binding_of_that_frozen_cluster_to_the_slab_eV": 14.22, "distance_to_its_periodic_image_ang": 7.7, "atoms_from_its_middle_ang": ["Ru 0.38 -1.87 -0.32", "Ru 1.87 0.37 -0.32", "Ru -0.38 1.87 -0.32", "Ru -1.87 -0.38 -0.32", "Ru 0.00 0.00 1.26"], "nearest_slab_atoms_ang": ["C 0.44 -2.21 -2.24", "C 2.21 0.44 -2.24", "C -2.21 -0.44 -2.24", "C -0.44 2.21 -2.24", "Ta 0.00 0.00 -2.20", "Ta -1.79 -2.68 -2.16", "Ta 2.68 -1.79 -2.16", "Ta -2.68 1.79 -2.16", "Ta 1.79 2.68 -2.16", "Ta 0.88 -4.39 -2.22", "Ta 4.39 0.88 -2.22", "Ta -0.88 4.39 -2.22", "Ta -4.39 -0.88 -2.22"]}}, "lone_adatom": {"binding_against_the_free_atom_eV": {"r²SCAN+rVV10": 4.61, "RPBE": 4.22, "PBEsol": 5.66}, "in_r²SCAN+rVV10": {"each_atom's_nearest_in_the_slab_ang": ["C 1.85"], "heights_over_the_clean_slab's_highest_atom_but_H_ang": [1.67], "largest_move_of_a_slab_atom_but_H_ang": 0.18, "bader_charge_e": -0.41, "atoms'_Hirshfeld_moments_muB": [0.0], "moment_of_the_cell_muB": 0.0, "work_function_eV": 3.42}}, "free_atom's_unpaired_electrons": {"r²SCAN+rVV10": 4.0, "RPBE": 4.0, "PBEsol": 4.0}, "bulk_metal_cohesive_energy_eV": {"r²SCAN+rVV10": 6.67, "RPBE": 5.98, "PBEsol": 7.77}, "clean_slab_in_r²SCAN+rVV10": {"work_function_eV": 3.57}, "other_runs": "Those of the lone adatom, the clean slab and the other references are in this pair's record of two atoms, and each smaller cluster's in its own.", "run_times": ["relaxations with a learned potential, and not DFT, 5 runs (109 atoms): 1 to 26 s each on one shared H100.", "search for a cluster's structures on the learned potential PET-MAD-S v1.6.0 (109 atoms): 709 s on 8 vCPUs (AMD EPYC).", "search for a cluster's structures on the learned potential PET-OMat-S v1.0.0 (109 atoms): 454 s on 8 vCPUs (AMD EPYC).", "r²SCAN+rVV10 points of a first look at a cluster, in the DFT code, 9 runs (109 atoms): 193 to 479 s each on 16 vCPUs (AMD EPYC, Intel Xeon).", "r²SCAN+rVV10 points of a first look at a cluster (first steps chosen on PET-MAD-S v1.6.0, corrected to them), in the DFT code, 9 runs (109 atoms): 258 to 518 s each on 16 vCPUs (AMD EPYC, Intel Xeon).", "r²SCAN+rVV10 points of a first look at a cluster (first steps chosen on PET-OMat-S v1.0.0, corrected to them), in the DFT code, 5 runs (109 atoms): 234 to 368 s each on 16 vCPUs (AMD EPYC, Intel Xeon).", "r²SCAN+rVV10 points that relax a cluster (first steps chosen on PET-MAD-S v1.6.0, corrected to them), in the DFT code, 5 runs (109 atoms): 241 to 735 s each on 16 vCPUs (AMD EPYC, Intel Xeon).", "r²SCAN+rVV10 points that relax a cluster, with the search for lower states (first steps chosen on PET-MAD-S v1.6.0, corrected to them), in the DFT code, 2 runs (109 atoms): 1,163 to 2,684 s each on 32 vCPUs (AMD EPYC).", "RPBE points that relax a cluster, with the search for lower states (first steps chosen on PET-MAD-S v1.6.0, corrected to them), in the DFT code, 2 runs (109 atoms): 1,074 to 1,201 s each on 32 vCPUs (AMD EPYC).", "PBEsol points that relax a cluster, with the search for lower states (first steps chosen on PET-MAD-S v1.6.0, corrected to them), in the DFT code, 2 runs (109 atoms): 694 to 995 s each on 32 vCPUs (AMD EPYC, Intel Xeon).", "r²SCAN+rVV10 single points of a cluster lifted off its slab, with the search for lower states, in the DFT code, 2 runs (5 atoms): 934 to 990 s each on 8 vCPUs (Intel Xeon)."]}